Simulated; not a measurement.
{"material": "Pm-3m MgAu(110) on Fm-3m CrN(100)", "family": "metals on semiconductors and insulators", "design": {"substrate": "CrN", "film": "MgAu", "fit": 1}, "method": "One abrupt interface between two stoichiometric slabs in vacuum, at 0 K, with the film strained to the substrate. Indices are on the axes of each space group's standard setting. Each crystal was relaxed beforehand in r²SCAN+rVV10 in VASP. The learned potential PET-MAD ranked its faces and endings, and with D3 chose the arrangement, and but for magnetic metals and some other magnets set the film's thinning and inner displacements and each slab's far face, which DFT holds as they are. r²SCAN+rVV10 in our DFT code (PAW, 480 eV, dipole correction) relaxed up to 6 Å on each side of the interface, and the same atoms of each slab alone, for up to three pairs of endings. The values are those of the pair with the highest work of separation less the cost of its two cuts, which is the potential's less what the bare slabs gain in DFT. Band edges are those of the unstrained bulk crystals in HSE06, plus any spin–orbit shift from r²SCAN in VASP, lined up by the atoms' potentials in each slab's middle, and followed to the interface along any field there.", "check_against_measurements": {"summary": "The barriers were compared with published measurements on 249 pairs, whatever face was measured and with a pair's two barriers related by its measured gap, and were 0.45 eV off for electrons and 0.53 for holes (root mean square), with the largest misses on wide gaps. Their differences between two substrates under one metal beat predicting none, though for electrons only narrowly without the gaps of over 5 eV, but those between two metals on one substrate didn't: they were 0.44 eV off against 0.38, though 70% of those measured at 0.2 eV or more had the right sign. The works were compared with those of 62 pairs, mostly from liquid drops on ceramics or glass and then raised by 28% (the median by which the solid metals' calculated surface energies exceed their liquids' measured surface tensions), and were 0.76 J/m² too high on average, most of all on nitrides, SiC and diamond, and their differences were worse than predicting none (1.04 against 0.54 J/m²). The dipole is unchecked. Where two metals' barriers were calculated to differ by 0.65 eV or more, the measured difference was typically a third of that, so a ranking of metals is the calculation's, and may not hold in real contacts. The 25 electron barriers that were calculated at 0.6 eV or less, with 1.5 eV or more for holes, were 0.5 eV too low on average. About a fifth of the library was added after this comparison: most of its magnets, ordered alloys and semimetals, every crystal of over 24 atoms, and those with Pr, Nd or a noble gas. Eleven electron barriers with those metals, seven of them Cr's, were then 0.77 eV off, or 0.43 without Cr on BN, which was 2.2 eV too low. Three more were stopped unfinished.", "properties": {"electron barrier": {"bar": "missed, with an error in a change of substrate of 0.63 eV, against a bar of 0.40 and 1.31 for predicting no change", "least_change_taken_as_resolved": "0.65 eV"}, "hole barrier": {"bar": "missed, with an error in a change of substrate of 0.80 eV, against a bar of 0.40 and 1.71 for predicting no change", "least_change_taken_as_resolved": "0.8 eV"}}, "failed": {"a barrier's change between two metals on one substrate": "an error of 0.44 eV, against a bar of 0.40 and 0.38 for predicting no change", "work of separation": "an error in a change of 1.04 J/m², against a bar of 0.45 and 0.54 for predicting no change"}}, "known_limit": "Against measurements of liquid metals on crystals with a gap, this method's works of separation did worse than predicting no change. They are those of ideal, clean faces, and can be many times the measured ones, above all on diamond, SiC and nitrides. Our DFT code often warns that a k-mesh, which is shifted off Γ, lacks the crystal's symmetry. For 107 bulk crystals with that warning, the HSE06 gaps were within 0.1 eV of VASP's. Its effect on the slabs is untested.", "warnings": ["Real CrN has another antiferromagnetic order than this one.", "HSE06 can miss a magnet's gap by over 1 eV. It makes those of iron(III)'s and chromium(III)'s oxides too wide, and those of manganese(II)'s compounds too narrow.", "Nothing tests how far the two crystals would react in time, or whether this interface could be grown. Other faces, endings or oxygen contents can give very different values."], "substrate": {"formula": "CrN", "space_group": "Fm-3m", "lattice_lengths_A": [4.15, 4.15, 4.15], "face": "(100)", "cells_in_the_ending": 1, "outer_planes_before_relaxing": "Cr₂N₂, Cr₂N₂ at 2.1 Å", "on_the_relaxed_bare_face": "each element's outermost atom lies at a depth of 0.0 Å for N and 0.1 Å for Cr", "space_group_note": "The group is that without the spins. The cell was relaxed in a magnetic order of lower symmetry.", "hse06_gap_eV": 1.62, "r2scan_rvv10_gap_without_spin_orbit_coupling_eV": 0.29, "spin_orbit_coupling_included": false, "bare_ionisation_energy_eV": 4.92, "bare_electron_affinity_eV": 3.3}, "film": {"formula": "MgAu", "space_group": "Pm-3m", "lattice_lengths_A": [3.253, 3.253, 3.253], "face": "(110)", "cells_in_the_ending": 1, "outer_planes_before_relaxing": "MgAu, MgAu at 2.3 Å", "on_the_relaxed_bare_face": "each element's outermost atom lies at a depth of 0.0 Å for Mg and 0.3 Å for Au", "note": "The lattice lengths are the unstrained crystal's, and the bare levels the strained film's.", "bare_work_function_eV": 4.15}, "fit": "6 cells of MgAu(110) on 5 of CrN(100), with [001] along [01-3], in 86.1 Å² and 280 atoms; the film is strained by +0.2% and −4.4% in the plane and +1.3% along its normal", "values": {"electron_barrier_eV": 0.63, "hole_barrier_eV": 0.98, "work_of_separation_J_per_m2": 1.34, "shortest_distance_across_A": 2.21, "interface_dipole_eV": 0.21}, "standard_errors": {}, "definitions": {"electron_barrier_eV": "The substrate's conduction edge less the Fermi level.", "hole_barrier_eV": "The Fermi level less the substrate's valence edge.", "work_of_separation_J_per_m2": "The energy to part the interface into two relaxed slabs, with the film still strained.", "shortest_distance_across_A": "The shortest distance between an atom of the substrate and one of the film.", "interface_dipole_eV": "How far joining raises the film's levels against the substrate's, from where a common vacuum level puts them."}, "search": ["the learned potential PET-MAD, with D3's dispersion, relaxed 32 placings, and has a work of separation of 0.98 J/m² for this one", "CrN ends, before relaxing and in one cell of its face, in Cr₂N₂, Cr₂N₂ at 2.1 Å", "MgAu ends, before relaxing and in one cell of its face, in MgAu, MgAu at 2.3 Å", "the potential has no spin, and was given Al in place of Cr", "in the search, magnetic CrN kept its bulk's structure throughout"], "other_endings": [], "bonding": "shortest distance across 2.21 Å (Mg–N, the film's atom first); contacts within 1.17 times their covalent radii and 0.7 Å of both atoms' shortest: Mg–N 3.5 per nm² at 2.21–2.25 Å, Mg–Cr 10.5 per nm² at 2.79–2.93 Å, Au–Cr 9.3 per nm² at 2.81–3.12 Å", "magnetism": ["bulk CrN is antiferromagnetic, with 2.8 µB on Cr, which came lowest from 3 collinear starts in VASP's r²SCAN before it was relaxed, by 23 meV for each magnetic atom; longer and non-collinear orders weren't tried, and the real crystal's may differ", "in our DFT code's spheres, which differ from VASP's, its magnetic atoms nearest the interface have 2.3 to 2.4 µB on Cr, against 2.3 µB on Cr at the bare face; inside the slab they have 2.3 to 2.4 µB on Cr", "CrN's cells are counted as magnetic ones, and its slab's moments needn't cancel", "with spins started as in the bulk, the joined cell has 0.3 µB, and its parts 0.0"], "moments_of_the_structures_atoms_bohr_magnetons": [2.42, -0.0, -2.42, 0.0, 2.35, 0.04, -2.35, -0.04, 2.37, -0.0, -2.37, 0.0, 2.36, -0.0, -2.36, 0.0, 2.36, 0.0, -2.36, -0.0, 2.36, 0.0, -2.36, -0.0, 2.37, 0.0, -2.37, -0.0, 2.36, 0.0, -2.34, -0.0, 2.34, 0.0, -2.35, 0.0, 2.3, -0.01, -2.34, 0.02, 2.36, -0.01, -2.38, 0.0, 2.42, -0.0, -2.42, 0.0, 2.35, 0.04, -2.35, -0.04, 2.37, -0.0, -2.37, 0.0, 2.36, -0.0, -2.36, 0.0, 2.36, 0.0, -2.36, -0.0, 2.36, 0.0, -2.36, -0.0, 2.37, 0.0, -2.37, 0.0, 2.33, 0.0, -2.36, -0.0, 2.35, -0.0, -2.35, -0.01, 2.32, -0.01, -2.28, 0.02, 2.38, -0.02, -2.3, -0.0, 2.42, -0.0, -2.42, 0.0, 2.35, 0.04, -2.35, -0.04, 2.37, -0.0, -2.37, 0.0, 2.36, -0.0, -2.36, 0.0, 2.36, 0.0, -2.36, -0.0, 2.36, 0.0, -2.36, -0.0, 2.37, 0.0, -2.37, -0.0, 2.35, 0.0, -2.34, -0.0, 2.35, 0.0, -2.34, 0.0, 2.31, -0.02, -2.33, 0.01, 2.35, -0.01, -2.37, 0.0, 2.42, -0.0, -2.42, 0.0, 2.35, 0.04, -2.35, -0.04, 2.37, -0.0, -2.37, 0.0, 2.36, -0.0, -2.36, 0.0, 2.36, 0.0, -2.36, -0.0, 2.37, 0.0, -2.36, -0.0, 2.37, 0.0, -2.37, 0.0, 2.34, 0.0, -2.36, -0.0, 2.35, -0.0, -2.34, -0.0, 2.32, -0.01, -2.28, 0.02, 2.34, 0.0, -2.35, -0.01, 2.42, -0.0, -2.42, 0.0, 2.35, 0.04, -2.35, -0.04, 2.37, -0.0, -2.37, 0.0, 2.36, -0.0, -2.36, 0.0, 2.36, 0.0, -2.36, -0.0, 2.36, 0.0, -2.36, -0.0, 2.37, 0.0, -2.36, -0.0, 2.34, 0.0, -2.34, -0.0, 2.35, 0.0, -2.35, -0.0, 2.28, -0.01, -2.29, 0.01, 2.43, 0.0, -2.33, -0.01, 0.0, 0.0, 0.0, 0.0, 0.0, 0.0, 0.0, -0.0, -0.0, 0.0, 0.0, -0.0, 0.0, 0.0, 0.0, 0.0, 0.0, 0.0, -0.0, -0.01, 0.0, 0.0, 0.0, -0.0, 0.0, 0.0, 0.0, -0.0, 0.02, 0.0, -0.0, 0.0, 0.0, -0.0, 0.0, 0.0, 0.0, -0.0, 0.01, 0.0, 0.0, 0.0, 0.0, 0.0, 0.0, 0.0, 0.0, 0.0, -0.0, 0.0, 0.0, -0.0, 0.0, 0.0, -0.0, 0.0, 0.0, 0.0, -0.0, 0.01], "structure": {"cell_A": [[2.985, 5.765, 0.0], [-11.941, 5.765, 0.0], [0.0, 0.0, 46.08]], "symbols": "Cr N Cr N Cr N Cr N Cr N Cr N Cr N Cr N Cr N Cr N Cr N Cr N Cr N Cr N Cr N Cr N Cr N Cr N Cr N Cr N Cr N Cr N Cr N Cr N Cr N Cr N Cr N Cr N Cr N Cr N Cr N Cr N Cr N Cr N Cr N Cr N Cr N Cr N Cr N Cr N Cr N Cr N Cr N Cr N Cr N Cr N Cr N Cr N Cr N Cr N Cr N Cr N Cr N Cr N Cr N Cr N Cr N Cr N Cr N Cr N Cr N Cr N Cr N Cr N Cr N Cr N Cr N Cr N Cr N Cr N Cr N Cr N Cr N Cr N Cr N Cr N Cr N Cr N Cr N Cr N Cr N Cr N Cr N Cr N Cr N Cr N Cr N Cr N Cr N Cr N Cr N Cr N Cr N Cr N Cr N Cr N Cr N Cr N Cr N Cr N Cr N Cr N Cr N Cr N Cr N Cr N Cr N Cr N Cr N Cr N Mg Au Mg Au Mg Au Mg Au Mg Au Mg Au Mg Au Mg Au Mg Au Mg Au Mg Au Mg Au Mg Au Mg Au Mg Au Mg Au Mg Au Mg Au Mg Au Mg Au Mg Au Mg Au Mg Au Mg Au Mg Au Mg Au Mg Au Mg Au Mg Au Mg Au", "substrate_atoms": 220, "positions_from_the_learned_potential_A": [[-5.97, 7.6, 6.61], [-7.46, 9.05, 6.61], [-8.96, 4.72, 6.61], [-7.46, 6.16, 6.61], [-7.46, 9.15, 8.68], [-8.96, 4.83, 8.68], [-7.46, 6.27, 8.68], [-5.97, 7.71, 8.68], [-8.96, 4.93, 10.75], [-7.46, 6.37, 10.75], [-5.97, 7.81, 10.75], [-7.46, 9.25, 10.75], [-7.46, 6.48, 12.83], [-5.97, 7.92, 12.83], [-7.46, 9.36, 12.83], [-8.96, 5.03, 12.83], [-5.97, 8.02, 14.9], [-7.46, 9.46, 14.9], [-8.96, 5.14, 14.9], [-7.46, 6.58, 14.9], [-7.46, 9.57, 16.97], [-8.96, 5.24, 16.97], [-7.46, 6.68, 16.97], [-5.97, 8.13, 16.97], [-8.96, 5.35, 19.04], [-7.46, 6.79, 19.04], [-5.97, 8.23, 19.04], [-7.46, 9.67, 19.04], [-7.46, 6.89, 21.12], [-5.97, 8.34, 21.12], [-7.46, 9.78, 21.12], [-8.96, 5.45, 21.12], [-5.97, 8.44, 23.19], [-7.46, 9.88, 23.19], [-8.96, 5.56, 23.19], [-7.46, 7.0, 23.19], [-7.46, 9.99, 25.26], [-8.96, 5.66, 25.26], [-7.46, 7.1, 25.26], [-5.97, 8.54, 25.26], [-8.96, 5.77, 27.33], [-7.46, 7.21, 27.33], [-8.96, 8.65, 27.33], [-7.46, 10.09, 27.33], [-2.99, 7.6, 6.61], [-4.48, 9.05, 6.61], [-5.97, 4.72, 6.61], [-4.48, 6.16, 6.61], [-4.48, 9.15, 8.68], [-5.97, 4.83, 8.68], [-4.48, 6.27, 8.68], [-2.99, 7.71, 8.68], [-5.97, 4.93, 10.75], [-4.48, 6.37, 10.75], [-2.99, 7.81, 10.75], [-4.48, 9.25, 10.75], [-4.48, 6.48, 12.83], [-2.99, 7.92, 12.83], [-4.48, 9.36, 12.83], [-5.97, 5.03, 12.83], [-2.99, 8.02, 14.9], [-7.46, 3.7, 14.9], [-5.97, 5.14, 14.9], [-4.48, 6.58, 14.9], [-7.46, 3.8, 16.97], [-5.97, 5.24, 16.97], [-4.48, 6.68, 16.97], [-2.99, 8.13, 16.97], [-5.97, 5.35, 19.04], [-4.48, 6.79, 19.04], [-2.99, 8.23, 19.04], [-7.46, 3.91, 19.04], [-4.48, 6.89, 21.12], [-2.99, 8.34, 21.12], [-7.46, 4.01, 21.12], [-5.97, 5.45, 21.12], [-2.99, 8.44, 23.19], [-7.46, 4.12, 23.19], [-5.97, 5.56, 23.19], [-4.48, 7.0, 23.19], [-7.46, 4.22, 25.26], [-5.97, 5.66, 25.26], [-4.48, 7.1, 25.26], [-2.99, 8.54, 25.26], [-5.97, 5.77, 27.33], [-4.48, 7.21, 27.33], [-5.97, 8.65, 27.33], [-7.46, 4.32, 27.33], [-2.99, 1.84, 6.61], [-4.48, 3.28, 6.61], [-2.99, 4.72, 6.61], [-1.49, 6.16, 6.61], [-4.48, 3.38, 8.68], [-2.99, 4.83, 8.68], [-1.49, 6.27, 8.68], [-2.99, 1.94, 8.68], [-2.99, 4.93, 10.75], [-1.49, 6.37, 10.75], [-2.99, 2.05, 10.75], [-4.48, 3.49, 10.75], [-1.49, 6.48, 12.83], [-2.99, 2.15, 12.83], [-4.48, 3.59, 12.83], [-2.99, 5.03, 12.83], [-2.99, 2.26, 14.9], [-4.48, 3.7, 14.9], [-2.99, 5.14, 14.9], [-1.49, 6.58, 14.9], [-4.48, 3.8, 16.97], [-2.99, 5.24, 16.97], [-1.49, 6.68, 16.97], [-2.99, 2.36, 16.97], [-2.99, 5.35, 19.04], [-1.49, 6.79, 19.04], [-2.99, 2.47, 19.04], [-4.48, 3.91, 19.04], [-1.49, 6.89, 21.12], [-2.99, 2.57, 21.12], [-4.48, 4.01, 21.12], [-2.99, 5.45, 21.12], [-2.99, 2.67, 23.19], [-4.48, 4.12, 23.19], [-2.99, 5.56, 23.19], [-1.49, 7.0, 23.19], [-4.48, 4.22, 25.26], [-2.99, 5.66, 25.26], [-1.49, 7.1, 25.26], [-2.99, 2.78, 25.26], [-2.99, 5.77, 27.33], [-1.49, 7.21, 27.33], [-5.97, 2.88, 27.33], [-4.48, 4.32, 27.33], [-8.96, 7.6, 6.61], [1.49, 3.28, 6.61], [-8.96, 10.49, 6.61], [-10.45, 6.16, 6.61], [1.49, 3.38, 8.68], [-8.96, 10.59, 8.68], [-10.45, 6.27, 8.68], [-8.96, 7.71, 8.68], [-8.96, 10.7, 10.75], [-10.45, 6.37, 10.75], [-8.96, 7.81, 10.75], [1.49, 3.49, 10.75], [-10.45, 6.48, 12.83], [-8.96, 7.92, 12.83], [1.49, 3.59, 12.83], [-8.96, 10.8, 12.83], [-8.96, 8.02, 14.9], [1.49, 3.7, 14.9], [-8.96, 10.9, 14.9], [-10.45, 6.58, 14.9], [1.49, 3.8, 16.97], [-8.96, 11.01, 16.97], [-10.45, 6.68, 16.97], [-8.96, 8.13, 16.97], [-8.96, 11.11, 19.04], [-10.45, 6.79, 19.04], [-8.96, 8.23, 19.04], [1.49, 3.91, 19.04], [-10.45, 6.89, 21.12], [-8.96, 8.34, 21.12], [1.49, 4.01, 21.12], [-8.96, 11.22, 21.12], [-8.96, 8.44, 23.19], [1.49, 4.12, 23.19], [-8.96, 11.32, 23.19], [-10.45, 7.0, 23.19], [1.49, 4.22, 25.26], [-8.96, 11.43, 25.26], [-10.45, 7.1, 25.26], [-8.96, 8.54, 25.26], [0.0, 0.0, 27.33], [-10.45, 7.21, 27.33], [0.0, 2.88, 27.33], [1.49, 4.32, 27.33], [-0.0, 1.84, 6.61], [-1.49, 3.28, 6.61], [-0.0, 4.72, 6.61], [1.49, 6.16, 6.61], [-1.49, 3.38, 8.68], [-0.0, 4.83, 8.68], [1.49, 6.27, 8.68], [-0.0, 1.94, 8.68], [-0.0, 4.93, 10.75], [1.49, 6.37, 10.75], [-0.0, 2.05, 10.75], [-1.49, 3.49, 10.75], [1.49, 6.48, 12.83], [-0.0, 2.15, 12.83], [-1.49, 3.59, 12.83], [-0.0, 5.03, 12.83], [-0.0, 2.26, 14.9], [-1.49, 3.7, 14.9], [-0.0, 5.14, 14.9], [-1.49, 0.82, 14.9], [-1.49, 3.8, 16.97], [-0.0, 5.24, 16.97], [-1.49, 0.92, 16.97], [-0.0, 2.36, 16.97], [-0.0, 5.35, 19.04], [-1.49, 1.02, 19.04], [-0.0, 2.47, 19.04], [-1.49, 3.91, 19.04], [-1.49, 1.13, 21.12], [-0.0, 2.57, 21.12], [-1.49, 4.01, 21.12], [-0.0, 5.45, 21.12], [-0.0, 2.67, 23.19], [-1.49, 4.12, 23.19], [0.0, 5.56, 23.19], [-1.49, 1.23, 23.19], [-1.49, 4.22, 25.26], [0.0, 5.66, 25.26], [-1.49, 1.34, 25.26], [-0.0, 2.78, 25.26], [0.0, 5.77, 27.33], [-1.49, 1.44, 27.33], [-2.99, 2.88, 27.33], [-1.49, 4.32, 27.33], [1.34, 3.63, 39.47], [-7.86, 9.87, 39.22], [-8.6, 8.43, 37.01], [2.1, 5.07, 37.03], [1.35, 3.62, 34.7], [-7.85, 9.87, 34.7], [-8.55, 8.45, 32.27], [2.07, 5.05, 32.44], [1.42, 3.72, 29.86], [-7.79, 9.95, 30.0], [-6.62, 7.47, 39.47], [-3.88, 7.95, 39.22], [-4.62, 6.51, 37.01], [-5.86, 8.91, 37.03], [-6.61, 7.47, 34.7], [-3.87, 7.95, 34.7], [-4.63, 6.53, 32.44], [-5.85, 8.92, 32.1], [-6.81, 7.39, 29.89], [-3.9, 7.82, 30.07], [-2.64, 5.55, 39.47], [0.1, 6.03, 39.22], [-0.64, 4.59, 37.01], [-1.88, 6.99, 37.03], [-2.63, 5.55, 34.7], [0.11, 6.03, 34.7], [-0.65, 4.53, 32.39], [-1.83, 7.0, 32.5], [-2.53, 5.52, 30.31], [0.12, 6.04, 30.25], [-0.15, 0.75, 39.47], [-9.35, 6.99, 39.22], [-10.09, 5.55, 37.01], [0.6, 2.18, 37.03], [-0.14, 0.74, 34.7], [-9.34, 6.99, 34.7], [-10.1, 5.51, 32.4], [0.72, 2.22, 32.38], [-0.18, 0.8, 30.23], [-9.42, 6.81, 30.11], [-8.11, 4.59, 39.47], [-5.37, 5.07, 39.22], [-6.11, 3.63, 37.01], [-7.36, 6.03, 37.03], [-8.1, 4.59, 34.7], [-5.36, 5.07, 34.7], [-6.15, 3.6, 32.31], [-7.37, 6.01, 32.41], [-7.85, 4.5, 29.73], [-5.26, 5.19, 30.15], [-4.13, 2.67, 39.47], [-1.39, 3.15, 39.22], [-2.13, 1.7, 37.01], [-3.38, 4.11, 37.03], [-4.12, 2.66, 34.7], [-1.38, 3.14, 34.7], [-2.07, 1.76, 32.4], [-3.45, 4.08, 32.42], [-4.22, 2.63, 30.06], [-1.42, 3.12, 29.99]], "relaxed_positions_A": [[-5.97, 7.6, 6.61], [-7.46, 9.05, 6.61], [-8.96, 4.72, 6.61], [-7.46, 6.16, 6.61], [-7.46, 9.15, 8.68], [-8.96, 4.83, 8.68], [-7.46, 6.27, 8.68], [-5.97, 7.71, 8.68], [-8.96, 4.93, 10.75], [-7.46, 6.37, 10.75], [-5.97, 7.81, 10.75], [-7.46, 9.25, 10.75], [-7.46, 6.48, 12.83], [-5.97, 7.92, 12.83], [-7.46, 9.36, 12.83], [-8.96, 5.03, 12.83], [-5.97, 8.02, 14.9], [-7.46, 9.46, 14.9], [-8.96, 5.14, 14.9], [-7.46, 6.58, 14.9], [-7.46, 9.57, 16.97], [-8.96, 5.24, 16.97], [-7.46, 6.68, 16.97], [-5.97, 8.13, 16.97], [-8.96, 5.35, 19.04], [-7.46, 6.79, 19.04], [-5.97, 8.23, 19.04], [-7.46, 9.67, 19.04], [-7.46, 6.89, 21.12], [-5.97, 8.34, 21.12], [-7.46, 9.78, 21.12], [-8.96, 5.45, 21.12], [-5.97, 8.44, 23.17], [-7.46, 9.88, 23.16], [-8.96, 5.56, 23.18], [-7.46, 7.0, 23.19], [-7.46, 9.99, 25.23], [-8.95, 5.67, 25.26], [-7.45, 7.1, 25.26], [-5.97, 8.54, 25.24], [-8.98, 5.85, 27.3], [-7.41, 7.23, 27.35], [-8.94, 8.62, 27.32], [-7.45, 10.1, 27.26], [-2.99, 7.6, 6.61], [-4.48, 9.05, 6.61], [-5.97, 4.72, 6.61], [-4.48, 6.16, 6.61], [-4.48, 9.15, 8.68], [-5.97, 4.83, 8.68], [-4.48, 6.27, 8.68], [-2.99, 7.71, 8.68], [-5.97, 4.93, 10.75], [-4.48, 6.37, 10.75], [-2.99, 7.81, 10.75], [-4.48, 9.25, 10.75], [-4.48, 6.48, 12.83], [-2.99, 7.92, 12.83], [-4.48, 9.36, 12.83], [-5.97, 5.03, 12.83], [-2.99, 8.02, 14.9], [-7.46, 3.7, 14.9], [-5.97, 5.14, 14.9], [-4.48, 6.58, 14.9], [-7.46, 3.8, 16.97], [-5.97, 5.24, 16.97], [-4.48, 6.68, 16.97], [-2.99, 8.13, 16.97], [-5.97, 5.35, 19.04], [-4.48, 6.79, 19.04], [-2.99, 8.23, 19.04], [-7.46, 3.91, 19.04], [-4.48, 6.89, 21.12], [-2.99, 8.34, 21.12], [-7.46, 4.01, 21.12], [-5.97, 5.45, 21.12], [-2.98, 8.44, 23.18], [-7.46, 4.12, 23.19], [-5.97, 5.55, 23.18], [-4.48, 7.0, 23.15], [-7.46, 4.24, 25.27], [-5.97, 5.66, 25.26], [-4.47, 7.12, 25.22], [-2.98, 8.55, 25.27], [-5.93, 5.75, 27.32], [-4.49, 7.23, 27.23], [-5.95, 8.69, 27.22], [-7.49, 4.36, 27.35], [-2.99, 1.84, 6.61], [-4.48, 3.28, 6.61], [-2.99, 4.72, 6.61], [-1.49, 6.16, 6.61], [-4.48, 3.38, 8.68], [-2.99, 4.83, 8.68], [-1.49, 6.27, 8.68], [-2.99, 1.94, 8.68], [-2.99, 4.93, 10.75], [-1.49, 6.37, 10.75], [-2.99, 2.05, 10.75], [-4.48, 3.49, 10.75], [-1.49, 6.48, 12.83], [-2.99, 2.15, 12.83], [-4.48, 3.59, 12.83], [-2.99, 5.03, 12.83], [-2.99, 2.26, 14.9], [-4.48, 3.7, 14.9], [-2.99, 5.14, 14.9], [-1.49, 6.58, 14.9], [-4.48, 3.8, 16.97], [-2.99, 5.24, 16.97], [-1.49, 6.68, 16.97], [-2.99, 2.36, 16.97], [-2.99, 5.35, 19.04], [-1.49, 6.79, 19.04], [-2.99, 2.47, 19.04], [-4.48, 3.91, 19.04], [-1.49, 6.89, 21.12], [-2.99, 2.57, 21.12], [-4.48, 4.01, 21.12], [-2.99, 5.45, 21.12], [-2.98, 2.67, 23.18], [-4.48, 4.12, 23.17], [-2.98, 5.56, 23.18], [-1.49, 7.0, 23.18], [-4.47, 4.22, 25.25], [-2.98, 5.67, 25.25], [-1.48, 7.11, 25.28], [-2.98, 2.78, 25.26], [-3.01, 5.83, 27.25], [-1.49, 7.26, 27.35], [-5.98, 2.9, 27.31], [-4.45, 4.33, 27.29], [-8.96, 7.6, 6.61], [1.49, 3.28, 6.61], [-8.96, 10.49, 6.61], [-10.45, 6.16, 6.61], [1.49, 3.38, 8.68], [-8.96, 10.59, 8.68], [-10.45, 6.27, 8.68], [-8.96, 7.71, 8.68], [-8.96, 10.7, 10.75], [-10.45, 6.37, 10.75], [-8.96, 7.81, 10.75], [1.49, 3.49, 10.75], [-10.45, 6.48, 12.83], [-8.96, 7.92, 12.83], [1.49, 3.59, 12.83], [-8.96, 10.8, 12.83], [-8.96, 8.02, 14.9], [1.49, 3.7, 14.9], [-8.96, 10.9, 14.9], [-10.45, 6.58, 14.9], [1.49, 3.8, 16.97], [-8.96, 11.01, 16.97], [-10.45, 6.68, 16.97], [-8.96, 8.13, 16.97], [-8.96, 11.11, 19.04], [-10.45, 6.79, 19.04], [-8.96, 8.23, 19.04], [1.49, 3.91, 19.04], [-10.45, 6.89, 21.12], [-8.96, 8.34, 21.12], [1.49, 4.01, 21.12], [-8.96, 11.22, 21.12], [-8.96, 8.44, 23.18], [1.49, 4.11, 23.19], [-8.96, 11.32, 23.17], [-10.45, 7.0, 23.16], [1.48, 4.2, 25.29], [-8.96, 11.42, 25.25], [-10.45, 7.11, 25.25], [-8.95, 8.54, 25.28], [0.02, -0.05, 27.26], [-10.48, 7.21, 27.26], [-0.05, 2.86, 27.29], [1.48, 4.29, 27.38], [0.0, 1.84, 6.61], [-1.49, 3.28, 6.61], [0.0, 4.72, 6.61], [1.49, 6.16, 6.61], [-1.49, 3.38, 8.68], [0.0, 4.83, 8.68], [1.49, 6.27, 8.68], [0.0, 1.94, 8.68], [0.0, 4.93, 10.75], [1.49, 6.37, 10.75], [0.0, 2.05, 10.75], [-1.49, 3.49, 10.75], [1.49, 6.48, 12.83], [0.0, 2.15, 12.83], [-1.49, 3.59, 12.83], [0.0, 5.03, 12.83], [0.0, 2.26, 14.9], [-1.49, 3.7, 14.9], [0.0, 5.14, 14.9], [-1.49, 0.82, 14.9], [-1.49, 3.8, 16.97], [0.0, 5.24, 16.97], [-1.49, 0.92, 16.97], [0.0, 2.36, 16.97], [0.0, 5.35, 19.04], [-1.49, 1.02, 19.04], [0.0, 2.47, 19.04], [-1.49, 3.91, 19.04], [-1.49, 1.13, 21.12], [0.0, 2.57, 21.12], [-1.49, 4.01, 21.12], [0.0, 5.45, 21.12], [-0.0, 2.67, 23.18], [-1.49, 4.12, 23.16], [-0.0, 5.55, 23.19], [-1.49, 1.23, 23.16], [-1.49, 4.23, 25.25], [0.01, 5.66, 25.28], [-1.49, 1.33, 25.25], [-0.0, 2.78, 25.26], [-0.01, 5.79, 27.37], [-1.48, 1.42, 27.27], [-2.92, 2.91, 27.28], [-1.5, 4.37, 27.26], [1.31, 3.62, 39.29], [-7.9, 9.86, 39.04], [-8.64, 8.42, 36.83], [2.06, 5.05, 36.85], [1.31, 3.61, 34.53], [-7.89, 9.86, 34.53], [-8.6, 8.46, 32.09], [2.02, 5.04, 32.19], [1.38, 3.78, 29.57], [-7.81, 10.01, 29.77], [-6.66, 7.46, 39.29], [-3.92, 7.94, 39.04], [-4.66, 6.5, 36.83], [-5.9, 8.9, 36.85], [-6.65, 7.46, 34.53], [-3.91, 7.94, 34.53], [-4.66, 6.52, 32.29], [-5.93, 8.87, 31.82], [-6.93, 7.38, 29.53], [-4.0, 7.75, 29.87], [-2.67, 5.54, 39.29], [0.06, 6.02, 39.04], [-0.68, 4.57, 36.83], [-1.92, 6.98, 36.85], [-2.67, 5.53, 34.53], [0.07, 6.01, 34.53], [-0.72, 4.52, 32.27], [-1.87, 7.01, 32.25], [-2.57, 5.49, 30.01], [0.05, 6.03, 30.17], [-0.19, 0.73, 39.29], [-9.39, 6.98, 39.04], [-10.13, 5.53, 36.83], [0.57, 2.17, 36.85], [-0.18, 0.73, 34.53], [-9.38, 6.97, 34.53], [-10.14, 5.48, 32.24], [0.66, 2.21, 32.09], [-0.27, 0.83, 29.89], [-9.49, 6.84, 29.98], [-8.15, 4.58, 39.29], [-5.41, 5.06, 39.04], [-6.15, 3.61, 36.83], [-7.4, 6.02, 36.85], [-8.14, 4.57, 34.53], [-5.4, 5.05, 34.53], [-6.23, 3.57, 32.14], [-7.41, 6.02, 32.14], [-7.88, 4.48, 29.52], [-5.32, 5.18, 30.03], [-4.17, 2.66, 39.29], [-1.43, 3.13, 39.04], [-2.17, 1.69, 36.83], [-3.42, 4.09, 36.85], [-4.16, 2.65, 34.53], [-1.42, 3.13, 34.53], [-2.11, 1.75, 32.27], [-3.51, 4.04, 32.12], [-4.32, 2.57, 29.67], [-1.48, 3.12, 29.92]], "largest_force_eV_per_A": 0.064}, "run_times": ["structure search with the learned potential PET-MAD and D3 (280 atoms): 174 s on 16 vCPUs (Intel Xeon).", "r²SCAN+rVV10 potentials and edges of a bulk crystal in our DFT code (4 atoms): 5 s on 16 vCPUs (AMD EPYC).", "HSE06 band edges of a bulk crystal in our DFT code (4 atoms): 26 s on 16 vCPUs (Intel Xeon).", "r²SCAN+rVV10 relaxation of a slab in our DFT code, 2 runs (220 to 280 atoms): 791 to 3,911 s each on 60 vCPUs (AMD EPYC, Intel Xeon).", "r²SCAN+rVV10 single point of a slab in our DFT code, 2 runs (220 to 280 atoms): 67 to 565 s each on 60 vCPUs (AMD EPYC, Intel Xeon).", "r²SCAN+rVV10 relaxation of a slab in our DFT code (60 atoms): 61 s on 16 vCPUs (Intel Xeon).", "r²SCAN+rVV10 single point of a slab in our DFT code (60 atoms): 35 s on 16 vCPUs (Intel Xeon)."]}